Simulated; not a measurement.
{"formula": "La5AgBi3", "space_group": "P6_3/mcm", "property": "magnetic ground state among collinear orders", "method": {"name": "r²SCAN+rVV10", "program": "dft", "known_error": "On metals with no moment on V to Ni or in an f shell in our tests, it told rightly whether a magnet has a net moment or is an antiferromagnet in 4 of 7, gave moments to 7 of 18 that have no magnetic order, and made weak magnets' moments several times too large. Its competing phases and elements may have used any of our builds. Put on one zero, their energies agreed within 0.13 meV per atom in nine of ten, but about one magnetic run in fifty ended in another state."}, "notes": ["The moments are spins alone, and a site's is that within a sphere whose radius is about 0.4 of its atom's shortest bond.", "A label such as La1 counts that element's sites, in the structure's order.", "The values with spin–orbit coupling rest on a further run, with no atom moved and the spins started along c. All the others leave it out."], "caution": "Some of these results are doubtful; see the notes after them.", "structure": {"cell": {"a": 9.857, "c": 6.741}, "sites": [["La", "4d", "1/3", "2/3", 0], ["La", "6g", 0.2724, 0, 0.25], ["Ag", "2b", 0, 0, 0], ["Bi", "6g", 0.6227, 0, 0.25]], "relaxed_in": "r²SCAN+rVV10", "starting_structure": "a guess, made by putting other elements into a known structure and scaling its cell"}, "values": {"magnetic_order": "ferromagnetic", "kind_of_order_is_decided_in_this_method": false, "net_moment_μB_per_formula_unit": 1.65, "magnetisation_T": 0.068, "site_moments_μB": {"La1": 0.27, "La2": 0.09}, "spin_polarisation_at_fermi_level_percent": -5, "with_spin_orbit": {"sizes_of_spin_moments_μB": {"La": {"from": 0.11, "to": 0.28}}, "net_spin_moment_μB_per_formula_unit": 1.81}, "without_it_on_the_same_k_points": {"sizes_of_spin_moments_μB": {"La": {"from": 0.1, "to": 0.27}}, "net_spin_moment_μB_per_formula_unit": 1.75}, "list_of_orders": [{"order": "spins opposed in half of the La1–La1 pairs at 3.37 Å and all at 5.69 Å", "energy_meV_per_magnetic_atom": -1.9}, {"order": "spins opposed in half of the La1–La1 pairs at 3.37 Å and none at 5.69 Å", "energy_meV_per_magnetic_atom": -1.3}, {"order": "parallel spins (0.4 μB on La)", "energy_meV_per_magnetic_atom": 0}, {"order": "spins opposed in half of the La1–La1 pairs at 3.37 Å and 2/3 at 5.69 Å", "energy_meV_per_magnetic_atom": 2.1}]}, "ground_state": {"method": "r²SCAN+rVV10", "program": "dft", "energy_above_hull_meV_per_atom": 16}, "notes_on_the_results": {"notes": ["By their coarse meshes of k-points, the list's energies can be several meV off.", "The polarisation is averaged over about 0.1 eV, and is negative since it favours the minority spin.", "The magnetic order is undecided, since the lowest states are too close to rank with confidence. The values are for one of them. DFT often gives a metal weak moments that the real one lacks, so this one's may not be real.", "This is the lowest state found from 14 collinear starts. The list's distances and energies, per magnetic atom, are from rougher runs with fewer k-points, on the structure relaxed from parallel spins. With the two compared states relaxed and with the full k-points, the lowest of them no longer lies lower. The best other state turns over less often than the simplest orders do, as with two layers up and two down, or unevenly, as with one spin in four. None of those simplest orders was found below the state without moments. Against parallel spins, that lies at +8.9 meV per magnetic atom with the full k-points. The list leaves out further states, from +3.5 up. The atoms that count as magnetic here are 2/5 of the La."]}}